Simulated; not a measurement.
{"formula": "Sc5TiAu4", "space_group": "P4/mmm", "property": "Bader charges", "method": {"name": "r²SCAN, with Bader's analysis of the density", "program": "our DFT code", "known_error": "In our tests on over 100 crystals, our DFT code's and VASP's mean charges of an element differed by 0.01 e in the median, and by about 0.3 e at most, in perchlorates, where our DFT code's match a calculation with all the electrons."}, "notes": ["Sites are numbered by element in the order of the structure's list, and are given only where an element's atoms differ by 0.05 e or more.", "A Bader charge is not an oxidation state: in a salt it's usually smaller, and in an alloy it also counts how the atoms share the space.", "Our own script averages the atoms' charges, and gives any maximum of the density on a bond between two like atoms of a non-metal or metalloid to those atoms.", "Electrons between the atoms, as in an electride, count as an atom's unless the density has a maximum there.", "The values leave out spin–orbit coupling.", "The remaining notes are on the crystal's structure and ground state.", "r²SCAN can give a metal moments that are too large, or that the real one lacks, and can choose the wrong order."], "structure": {"cell": {"a": 3.357, "c": 17.533}, "sites": [["Sc", "1a", 0, 0, 0], ["Sc", "2g", 0, 0, 0.1952], ["Sc", "2g", 0, 0, 0.3907], ["Ti", "1d", 0.5, 0.5, 0.5], ["Au", "2h", 0.5, 0.5, 0.0981], ["Au", "2h", 0.5, 0.5, 0.2941]], "relaxed_in": "r²SCAN", "starting_structure": "a guess, made by putting other elements into a known structure and scaling its cell"}, "values": {"mean_charges_e": {"Sc": 1.53, "Ti": -0.79, "Au": -1.72}, "charges_of_unlike_sites_e": {"Sc1": 1.66, "Sc2": 1.66, "Sc3": 1.34, "Au1": -1.66, "Au2": -1.77}, "mean_basin_volumes_Å3": {"Sc": 11.7, "Ti": 26.2, "Au": 28.2}}, "ground_state": {"method": "r²SCAN", "program": "our DFT code", "energy_above_hull_meV_per_atom": 76, "magnetic_order": "antiferromagnetic"}, "run_times": {"this_property": ["Our DFT code, r²SCAN single point with Bader charges (40 atoms, 200 k-points, spin-polarised): 5.0 min on 16 vCPUs (AMD EPYC)."]}}